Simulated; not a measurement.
{"subject": "Diffusion of the Si interstitial along the (101) twin boundary of TiSi2 (C54)", "series": ["Interstitials diffusing along the (101) twin boundary of TiSi2 (C54), in which the moving element changes", "Diffusion of the Si interstitial along grain boundaries of TiSi2 (C54), in which the boundary changes"], "method": "Plane-wave PAW r²SCAN, at a cutoff of 360 eV, with no spin–orbit coupling, zero-point energy, tunnelling or entropy. The periodic cell has 168 sites and one defect, 9.6 Å from its images. Its size is fixed, as are the atoms at its second boundary, 14.5 Å away. The perfect crystal's cell has 96 sites, and meshes that are about as dense. A learned potential proposed the defect's forms and the hops between them, some of several atoms at once, within about 4.5 Å of the boundary. An optimiser of ours then relaxed on r²SCAN's forces the forms that might be lowest, and the forms and saddles of the lowest routes, aiming at 0.03 eV/Å, on 6 k-points and with a Gaussian smearing of 0.25 eV. Those runs had no spin. Each relaxed hop was traced from end to end, in steps that move no atom by more than about 1 Å, so a short one may have no points but its ends and its top. No frequencies were calculated. Each energy is a single point on 24 k-points, with a search for lower electronic states, extrapolated from a smearing of 0.15 eV. There the program solves a few k-points and interpolates to the rest, and the search's trials take a coarser mesh. The other methods are such single points on r²SCAN's deciding structures, on 24 k-points, scaled to their own volume of TiSi2: PBEsol (330 eV, lengths × 0.996) and RPBE (330 eV, lengths × 1.0114). Lengths, charges and moments are r²SCAN's. A route is a chain of hops that carries the defect on without end, at least partly along the named direction, and its migration barrier is its highest point over that defect's lowest form. Forms with Si on the other element's site, beside an extra atom of that, were sought too, and a barrier counts from one if it's lowest. Hops to them weren't sought systematically, though any that turned up count, and that atom wasn't followed away. The clean boundary has the crystal's composition, and a strongly bound defect may mean that a real one doesn't. Each migration barrier counts from the lowest state in its own cell, so where the boundary binds the mover it can have a higher one than the crystal and still carry more.", "known_errors": "In random cases without a gap, a second search, twice as hard and on another potential, changed the easiest direction's value by 0.03 eV on average (2% of the mean value), and by over 0.1 eV in 4 of 32, and the other direction's by 0.02 eV on average (1% of the mean value), and by over 0.1 eV in 3 of 32. In tests, mostly of metals' grain boundaries, a new search in a cell of about twice the area changed the easiest direction's value by 0.15 eV on average (8% of the mean value), and by over 0.1 eV in 7 of 12, and the other direction's by 0.13 eV on average (6% of the mean value), and by over 0.1 eV in 3 of 11. One ordered boundary or interface at 0 K isn't a real one, which is more disordered and has many routes.", "lab_check": "Too few measurements could be compared to pass or fail our migration barriers in conducting compounds. The mean error of r²SCAN was 1.56 eV for 3 loosely measured activation energies of guests in films of TiN (205% of their size, with all of ours too high). Such measurements disagree widely, and a film may have open gaps between its grains.", "clean_boundary": {"method": "r²SCAN", "crystal": "C54", "disorientation_deg": 58.59, "energy_J_m2": 0.306, "excess_volume_A": -0.12, "work_of_separation_J_m2": 3.55, "roomiest_hole_radius_A": 1.76, "roomiest_hole_radius_in_the_bulk_A": 1.74, "repeat_in_coincidence_cells": 1, "found_by": "A search of 928 trials on interatomic potentials, ranked by the learned PET-MAD, varied the grains' slide, the boundary's number of atoms and its repeat, at the crystal's composition. r²SCAN relaxed the lowest candidates, and this is the lowest of those that ended soundly, or the simplest that ties with it."}, "doubts": ["Some of these results are doubtful; see the notes after them."], "in_the_perfect_crystal": [{"defect": "the Si interstitial", "searched": {"PET-MAD": {"starts": 142, "forms": 4, "paths": 186}, "r²SCAN": {"forms": 3, "paths": 1, "further_tops_looked_at": 4}}, "forms": [{"form": "A", "atoms_between_sites": ["Si", "Si"], "Si_atom_farthest_off_a_site": {"neighbours_A": {"Si": [2.24, 2.25, 2.26, 2.4], "Ti": [2.47, 2.6, 2.63, 2.73]}, "next_atom_beyond_those_A": 3.02, "Voronoi_volume_A3": 12.3, "from_the_nearest_Si_site_A": 1.22, "Bader_charge_e": -0.82}, "host_atoms_well_off_their_sites": 2, "over_the_lowest_form_eV": {"r²SCAN": 0.0}}, {"form": "B", "atoms_between_sites": ["Si", "Si", "Si"], "Si_atom_farthest_off_a_site": {"neighbours_A": {"Si": [2.25, 2.25, 2.27, 2.28], "Ti": [2.56, 2.56, 2.75, 2.77, 2.78]}, "next_atom_beyond_those_A": 3.68, "Voronoi_volume_A3": 12.1, "from_the_nearest_Si_site_A": 1.55, "Bader_charge_e": -0.78}, "host_atoms_well_off_their_sites": 3, "over_the_lowest_form_eV": {"r²SCAN": 0.06}}, {"form": "C", "atoms_between_sites": ["Si"], "Si_atom_farthest_off_a_site": {"neighbours_A": {"Si": [2.19, 2.19, 2.24, 2.26], "Ti": [2.56, 2.58, 2.64, 2.64]}, "next_atom_beyond_those_A": 3.05, "Voronoi_volume_A3": 11.4, "from_the_nearest_Si_site_A": 1.68}, "host_atoms_well_off_their_sites": 1, "over_the_lowest_form_eV": {"r²SCAN": 0.15}}], "main_hops": [{"hop": 1, "between_forms": ["A", "A"], "atoms_that_move_A": [["Si", 1.11], ["Si", 1.11]], "Si_at_the_top": {"neighbours_A": {"Si": [2.25, 2.27, 2.32, 2.55], "Ti": [2.45, 2.55, 2.63, 2.67]}, "next_atom_beyond_those_A": 3.11, "Voronoi_volume_A3": 12.7, "Bader_charge_e": -0.74}, "top_over_its_two_ends_eV": {"r²SCAN": [0.06, 0.06]}, "top_over_the_lowest_form_eV": {"r²SCAN": 0.06}}], "lowest_route_in_any_direction": {"hops_in_a_repeat": 2, "repeat_A": 4.78, "highest_hop": 1, "migration_barrier_eV": {"r²SCAN": 0.06, "PBEsol": 0.1, "RPBE": 0.08}}}], "at_the_boundary": [{"defect": "the Si interstitial", "searched": {"PET-MAD": {"starts": 234, "forms": 18, "paths": 621}, "r²SCAN": {"forms": 5, "paths": 6, "further_tops_looked_at": 26}}, "forms": [{"form": "A", "atoms_between_sites": ["Si", "Si"], "Si_atom_farthest_off_a_site": {"height_A": 3.54, "neighbours_A": {"Si": [2.22, 2.24, 2.25, 2.36], "Ti": [2.5, 2.62, 2.63, 2.74]}, "next_atom_beyond_those_A": 2.98, "Voronoi_volume_A3": 12.2, "from_the_nearest_Si_site_A": 1.31}, "host_atoms_well_off_their_sites": 2, "over_the_lowest_form_eV": {"r²SCAN": 0.0}}, {"form": "B", "atoms_between_sites": ["Si", "Si"], "Si_atom_farthest_off_a_site": {"height_A": 2.99, "neighbours_A": {"Si": [2.25, 2.25, 2.26, 2.42], "Ti": [2.48, 2.61, 2.66, 2.72]}, "next_atom_beyond_those_A": 3.01, "Voronoi_volume_A3": 12.4, "from_the_nearest_Si_site_A": 1.21, "Bader_charge_e": -0.76}, "host_atoms_well_off_their_sites": 2, "over_the_lowest_form_eV": {"r²SCAN": 0.02}}, {"form": "C", "atoms_between_sites": ["Si", "Si", "Si"], "Si_atom_farthest_off_a_site": {"height_A": 4.75, "neighbours_A": {"Si": [2.25, 2.25, 2.27, 2.28], "Ti": [2.52, 2.57, 2.73, 2.75, 2.83]}, "next_atom_beyond_those_A": 3.58, "Voronoi_volume_A3": 12.1, "from_the_nearest_Si_site_A": 1.45, "Bader_charge_e": -0.77}, "host_atoms_well_off_their_sites": 2, "over_the_lowest_form_eV": {"r²SCAN": 0.05}}, {"form": "D", "atoms_between_sites": ["Si", "Si"], "Si_atom_farthest_off_a_site": {"height_A": 1.13, "neighbours_A": {"Si": [2.25, 2.25, 2.26, 2.4], "Ti": [2.47, 2.6, 2.62, 2.7]}, "next_atom_beyond_those_A": 3.02, "Voronoi_volume_A3": 12.3, "from_the_nearest_Si_site_A": 1.18, "Bader_charge_e": -0.8}, "host_atoms_well_off_their_sites": 2, "over_the_lowest_form_eV": {"r²SCAN": 0.15}}, {"form": "E", "atoms_between_sites": ["Si", "Si", "Si"], "Si_atom_farthest_off_a_site": {"height_A": 1.35, "neighbours_A": {"Si": [2.26, 2.27, 2.27, 2.28], "Ti": [2.53, 2.56, 2.72, 2.77, 2.78]}, "next_atom_beyond_those_A": 3.65, "Voronoi_volume_A3": 12.2, "from_the_nearest_Si_site_A": 1.49, "Bader_charge_e": -0.78}, "host_atoms_well_off_their_sites": 3, "over_the_lowest_form_eV": {"r²SCAN": 0.21}}], "main_hops": [{"hop": 1, "between_forms": ["C", "A"], "atoms_that_move_A": [["Si", 0.6]], "Si_at_the_top": {"height_A": 6.93, "neighbours_A": {"Si": [2.25, 2.29, 2.38, 2.63], "Ti": [2.45, 2.55, 2.6, 2.71]}, "next_atom_beyond_those_A": 2.97, "Voronoi_volume_A3": 12.9, "Bader_charge_e": -0.68}, "top": "Its higher end, as no barrier was found between the two.", "top_over_its_two_ends_eV": {"r²SCAN": [0.0, 0.05]}, "top_over_the_lowest_form_eV": {"r²SCAN": 0.05}}, {"hop": 2, "between_forms": ["B", "C"], "atoms_that_move_A": [["Si", 2.31], ["Si", 0.99], ["Si", 0.98]], "Si_at_the_top": {"height_A": 5.81, "neighbours_A": {"Si": [2.23, 2.25, 2.25, 2.43], "Ti": [2.47, 2.55, 2.6]}, "next_atom_beyond_those_A": 3.04, "Voronoi_volume_A3": 12.6}, "top_over_its_two_ends_eV": {"r²SCAN": [0.34, 0.3]}, "top_over_the_lowest_form_eV": {"r²SCAN": 0.35}}, {"hop": 3, "between_forms": ["B", "C"], "atoms_that_move_A": [["Si", 3.63], ["Si", 1.87], ["Si", 1.19], ["Si", 1.0]], "Si_at_the_top": {"height_A": 5.93, "neighbours_A": {"Si": [2.22, 2.24, 2.26, 2.43], "Ti": [2.49, 2.55, 2.58]}, "next_atom_beyond_those_A": 3.0, "Voronoi_volume_A3": 12.5, "Bader_charge_e": -0.93}, "top_over_its_two_ends_eV": {"r²SCAN": [0.36, 0.32]}, "top_over_the_lowest_form_eV": {"r²SCAN": 0.37}}, {"hop": 4, "between_forms": ["B", "A"], "atoms_that_move_A": [["Si", 2.44], ["Si", 1.12], ["Si", 1.03]], "Si_at_the_top": {"height_A": 3.69, "neighbours_A": {"Si": [2.23, 2.24, 2.26, 2.43], "Ti": [2.49, 2.56, 2.61]}, "next_atom_beyond_those_A": 3.03, "Voronoi_volume_A3": 12.6, "Bader_charge_e": -0.86}, "top_over_its_two_ends_eV": {"r²SCAN": [0.36, 0.37]}, "top_over_the_lowest_form_eV": {"r²SCAN": 0.37}}, {"hop": 5, "between_forms": ["A", "A"], "atoms_that_move_A": [["Si", 1.88], ["Si", 0.95]], "Si_at_the_top": {"height_A": 3.84, "neighbours_A": {"Si": [2.24, 2.26, 2.26, 2.44], "Ti": [2.49, 2.55, 2.59]}, "next_atom_beyond_those_A": 3.03, "Voronoi_volume_A3": 12.7}, "top_over_its_two_ends_eV": {"r²SCAN": [0.42, 0.42]}, "top_over_the_lowest_form_eV": {"r²SCAN": 0.42}}], "lowest_route_along_[010]": {"hops_in_a_repeat": 4, "repeat_A": {"[010]": 8.23, "[-101]": 4.89}, "highest_hop": 5, "migration_barrier_eV": {"r²SCAN": 0.42, "PBEsol": 0.39, "RPBE": 0.35}}, "lowest_route_along_[-101]": {"hops_in_a_repeat": 4, "repeat_A": {"[010]": 0.0, "[-101]": 4.89}, "highest_hop": 3, "migration_barrier_eV": {"r²SCAN": 0.37, "PBEsol": 0.34, "RPBE": 0.32}}}], "result": {"in the perfect crystal": {"migration_barrier_eV": {"r²SCAN": 0.06, "PBEsol": 0.1, "RPBE": 0.08}}, "along [010]": {"migration_barrier_eV": {"r²SCAN": 0.42, "PBEsol": 0.39, "RPBE": 0.35}}, "along [-101]": {"migration_barrier_eV": {"r²SCAN": 0.37, "PBEsol": 0.34, "RPBE": 0.32}}, "segregation_energy_eV_negative_if_bound": {"r²SCAN": 0.34, "PBEsol": 0.3, "RPBE": 0.28}, "easiest_top_over_the_lowest_state_in_the_perfect_crystal_eV": {"r²SCAN": 0.71, "PBEsol": 0.64, "RPBE": 0.6}, "easiest_direction_less_the_perfect_crystal_eV": {"r²SCAN": 0.31, "PBEsol": 0.24, "RPBE": 0.24}, "agreement": "The methods agree on the sign. In r²SCAN, PBEsol and RPBE the migration barrier is higher along the boundary. They span 0.07 eV, or 23% of the largest.", "with_the_segregation_energy_counted": {"about": "That difference plus the segregation energy is the change in the activation energy of the flux that this defect carries, while it's dilute and in equilibrium with the perfect crystal. A strongly bound one soon fills its sites, and then gains less. Another defect may carry more.", "easiest_direction_less_the_perfect_crystal_eV": {"r²SCAN": 0.64, "PBEsol": 0.55, "RPBE": 0.51}, "agreement": "The methods agree on the sign. In r²SCAN, PBEsol and RPBE that flux has a higher activation energy along the boundary. They span 0.13 eV, or 20% of the largest."}, "log10_rates": {"about": "The common logarithm of (kT/h) exp(−E/kT), per second, with that migration barrier as E. The prefactor is assumed, and entropies and correlation are left out, so it may be off by a few powers of ten. It's for a defect that is already there.", "at_100_C": {"easiest direction": {"r²SCAN": 7.9, "PBEsol": 8.3, "RPBE": 8.6, "spread": 0.7}, "perfect crystal": {"r²SCAN": 12.1, "PBEsol": 11.5, "RPBE": 11.8, "spread": 0.6}}, "at_400_C": {"easiest direction": {"r²SCAN": 10.4, "PBEsol": 10.6, "RPBE": 10.8, "spread": 0.4}, "perfect crystal": {"r²SCAN": 12.7, "PBEsol": 12.4, "RPBE": 12.5, "spread": 0.3}}}}, "structures": {"of": "the Si interstitial, at the boundary, relaxed in r²SCAN", "cell_A": [[8.228, 4.885, 0.0], [-8.228, 4.885, 0.0], [0.0, 0.0, 28.9399]], "boundary_at_z_A": 14.47, "symbols": "Ti Ti Ti Ti Ti Ti Ti Ti Ti Ti Ti Ti Si Si Si Si Si Si Si Si Ti Ti Ti Ti Ti Ti Ti Ti Ti Ti Ti Ti Ti Ti Ti Ti Ti Ti Ti Ti Ti Ti Ti Ti Ti Ti Ti Ti Ti Ti Ti Ti Ti Ti Ti Ti Ti Ti Ti Ti Ti Ti Ti Ti Si Si Si Si Si Si Si Si Si Si Si Si Si Si Si Si Si Si Si Si Si Si Si Si Si Si Si Si Si Si Si Si Si Si Si Si Si Si Si Si Si Si Si Si Si Si Si Si Si Si Si Si Si Si Si Si Si Si Si Si Si Si Si Si Si Si Si Si Si Si Si Si Si Si Si Si Si Si Si Si Si Si Si Si Si Si Si Si Si Si Si Si Si Si Si Si Si Si Si Si Si Si Si Si Si", "lowest_form_A": [[5.16, 2.87, 0.0], [7.18, 0.42, 0.0], [1.04, 1.7, 1.98], [3.08, 4.14, 1.98], [1.04, 1.7, 26.96], [3.08, 4.14, 26.96], [5.16, 7.75, 0.0], [7.18, 5.31, 0.0], [1.04, 6.58, 1.98], [3.08, 9.02, 1.98], [1.04, 6.58, 26.96], [3.08, 9.02, 26.96], [2.46, 2.66, 0.0], [7.82, 2.87, 0.0], [4.52, 0.43, 0.0], [1.66, 0.22, 0.0], [2.46, 7.55, 0.0], [7.82, 7.75, 0.0], [4.52, 5.31, 0.0], [1.66, 5.1, 0.0], [5.15, 0.54, 4.12], [7.2, 2.99, 4.12], [3.09, 1.8, 6.16], [1.03, 4.26, 6.15], [5.16, 3.14, 8.31], [7.22, 0.64, 8.25], [3.06, 4.36, 10.33], [1.09, 1.92, 10.34], [7.25, 3.15, 12.57], [5.18, 0.77, 12.48], [3.04, 2.01, 14.55], [1.04, 4.46, 14.52], [7.19, 3.19, 16.51], [5.14, 0.74, 16.53], [3.08, 4.35, 18.65], [1.02, 1.91, 18.65], [5.13, 3.08, 20.69], [7.2, 0.64, 20.69], [1.02, 4.24, 22.79], [3.09, 1.8, 22.79], [5.14, 0.54, 24.83], [7.2, 2.98, 24.83], [5.15, 5.42, 4.11], [7.21, 7.87, 4.11], [3.06, 6.7, 6.13], [1.04, 9.14, 6.17], [5.17, 7.96, 8.28], [7.26, 5.58, 8.23], [3.09, 9.24, 10.34], [1.1, 6.8, 10.36], [7.2, 8.08, 12.53], [5.19, 5.59, 12.43], [3.07, 6.92, 14.52], [1.05, 9.35, 14.5], [7.18, 8.07, 16.51], [5.16, 5.63, 16.55], [3.08, 9.24, 18.65], [1.02, 6.8, 18.65], [5.14, 7.97, 20.69], [7.2, 5.53, 20.69], [1.02, 9.13, 22.79], [3.09, 6.69, 22.79], [5.14, 5.42, 24.83], [7.2, 7.86, 24.83], [0.29, 4.14, 2.03], [3.82, 1.69, 2.02], [5.88, 4.15, 2.06], [6.47, 1.71, 2.06], [1.77, 2.96, 4.08], [2.36, 0.52, 4.08], [4.44, 2.97, 4.08], [7.92, 0.55, 4.11], [0.33, 1.81, 6.15], [3.79, 4.22, 6.07], [6.49, 4.28, 6.18], [5.87, 1.84, 6.2], [2.37, 3.1, 8.21], [1.79, 0.64, 8.24], [7.92, 3.1, 8.28], [4.48, 0.65, 8.22], [0.34, 4.36, 10.34], [3.67, 1.85, 10.2], [6.82, 1.66, 10.44], [5.47, 5.29, 9.88], [2.36, 0.72, 12.44], [1.74, 3.16, 12.45], [8.01, 0.72, 12.51], [4.26, 3.22, 12.85], [5.82, 2.16, 14.56], [0.38, 2.01, 14.52], [3.69, 4.52, 14.69], [6.55, 4.66, 14.52], [7.92, 0.74, 16.56], [4.42, 3.18, 16.62], [2.34, 0.74, 16.6], [1.75, 3.2, 16.6], [6.46, 1.93, 18.62], [5.87, 4.37, 18.63], [3.79, 1.9, 18.66], [0.3, 4.35, 18.65], [7.91, 3.08, 20.71], [4.43, 0.64, 20.71], [1.75, 0.63, 20.71], [2.35, 3.07, 20.72], [5.87, 1.82, 22.76], [6.47, 4.26, 22.76], [3.8, 4.25, 22.77], [0.31, 1.8, 22.77], [7.92, 0.54, 24.83], [4.42, 2.98, 24.83], [1.76, 2.96, 24.86], [2.35, 0.51, 24.86], [5.87, 4.15, 26.88], [6.47, 1.7, 26.88], [0.29, 4.14, 26.91], [3.82, 1.69, 26.91], [0.29, 9.02, 2.03], [3.82, 6.58, 2.03], [5.88, 9.04, 2.06], [6.47, 6.59, 2.06], [1.76, 7.86, 4.08], [2.34, 5.41, 4.07], [4.42, 7.87, 4.1], [7.93, 5.43, 4.11], [0.3, 6.7, 6.18], [3.82, 9.13, 6.17], [6.47, 9.16, 6.18], [5.89, 6.72, 6.16], [2.36, 7.99, 8.24], [1.73, 5.55, 8.24], [7.98, 8.01, 8.21], [4.25, 5.55, 7.98], [0.33, 9.24, 10.34], [3.72, 6.85, 10.42], [6.78, 7.08, 10.32], [5.78, 9.27, 10.36], [2.38, 5.61, 12.47], [1.79, 8.06, 12.45], [7.94, 5.62, 12.44], [4.44, 8.07, 12.49], [5.75, 7.04, 14.5], [0.42, 6.9, 14.55], [3.74, 9.36, 14.52], [6.52, 9.51, 14.52], [7.94, 5.64, 16.56], [4.4, 8.07, 16.56], [2.32, 5.66, 16.62], [1.76, 8.08, 16.59], [6.46, 6.82, 18.62], [5.87, 9.26, 18.62], [3.8, 6.79, 18.65], [0.3, 9.24, 18.65], [7.91, 7.97, 20.71], [4.42, 5.53, 20.71], [1.75, 5.51, 20.71], [2.36, 7.96, 20.72], [5.87, 6.7, 22.76], [6.47, 9.15, 22.76], [3.8, 9.13, 22.77], [0.31, 6.69, 22.77], [7.92, 5.42, 24.83], [4.42, 7.87, 24.83], [1.76, 7.84, 24.86], [2.35, 5.4, 24.86], [5.88, 9.03, 26.88], [6.47, 6.59, 26.88], [0.29, 9.02, 26.91], [3.82, 6.58, 26.91], [5.38, 3.3, 10.93]], "top_of_the_easiest_route_A": [[5.16, 2.87, 0.0], [7.18, 0.42, 0.0], [1.04, 1.7, 1.98], [3.08, 4.14, 1.98], [1.04, 1.7, 26.96], [3.08, 4.14, 26.96], [5.16, 7.75, 0.0], [7.18, 5.31, 0.0], [1.04, 6.58, 1.98], [3.08, 9.02, 1.98], [1.04, 6.58, 26.96], [3.08, 9.02, 26.96], [2.46, 2.66, 0.0], [7.82, 2.87, 0.0], [4.52, 0.43, 0.0], [1.66, 0.22, 0.0], [2.46, 7.55, 0.0], [7.82, 7.75, 0.0], [4.52, 5.31, 0.0], [1.66, 5.1, 0.0], [5.15, 0.54, 4.12], [7.2, 2.98, 4.12], [3.13, 1.82, 6.16], [1.01, 4.26, 6.15], [5.07, 3.05, 8.3], [7.24, 0.6, 8.3], [3.06, 4.37, 10.37], [1.02, 1.88, 10.35], [7.13, 3.19, 12.54], [5.14, 0.76, 12.49], [3.04, 2.04, 14.51], [1.02, 4.48, 14.5], [7.17, 3.2, 16.5], [5.14, 0.76, 16.5], [3.07, 4.36, 18.63], [1.01, 1.92, 18.64], [5.13, 3.1, 20.68], [7.19, 0.65, 20.68], [1.02, 4.25, 22.78], [3.08, 1.81, 22.78], [5.14, 0.54, 24.82], [7.2, 2.98, 24.82], [5.14, 5.42, 4.12], [7.21, 7.86, 4.13], [3.09, 6.67, 6.14], [1.04, 9.13, 6.18], [5.21, 7.9, 8.3], [7.09, 5.52, 8.31], [3.08, 9.24, 10.37], [1.02, 6.86, 10.34], [7.17, 8.1, 12.51], [5.13, 5.65, 12.53], [3.05, 6.93, 14.5], [1.02, 9.37, 14.52], [7.17, 8.09, 16.5], [5.13, 5.65, 16.5], [3.07, 9.25, 18.63], [1.01, 6.8, 18.63], [5.13, 7.98, 20.68], [7.19, 5.54, 20.68], [1.02, 9.13, 22.78], [3.08, 6.69, 22.78], [5.14, 5.42, 24.82], [7.2, 7.87, 24.82], [0.29, 4.13, 2.02], [3.82, 1.69, 2.03], [5.88, 4.15, 2.06], [6.46, 1.71, 2.06], [1.77, 2.96, 4.09], [2.35, 0.52, 4.09], [4.42, 2.98, 4.1], [7.92, 0.54, 4.09], [0.34, 1.79, 6.21], [3.82, 4.26, 6.15], [6.46, 4.3, 6.16], [5.9, 1.85, 6.16], [2.3, 3.39, 8.15], [2.69, 1.24, 8.54], [7.66, 3.0, 8.11], [4.76, 0.5, 8.05], [0.32, 4.36, 10.37], [3.89, 1.96, 10.53], [6.45, 1.9, 10.38], [5.79, 4.35, 10.4], [2.32, 0.74, 12.45], [1.73, 3.18, 12.43], [7.94, 0.77, 12.46], [4.37, 3.22, 12.55], [5.75, 2.2, 14.52], [0.4, 2.05, 14.57], [3.67, 4.49, 14.54], [6.52, 4.66, 14.53], [7.92, 0.76, 16.55], [4.39, 3.2, 16.56], [2.34, 0.76, 16.58], [1.75, 3.21, 16.58], [6.45, 1.94, 18.6], [5.86, 4.39, 18.6], [3.79, 1.92, 18.64], [0.29, 4.36, 18.63], [7.9, 3.09, 20.7], [4.42, 0.65, 20.7], [1.74, 0.64, 20.7], [2.35, 3.08, 20.7], [5.86, 1.82, 22.75], [6.47, 4.27, 22.75], [3.79, 4.25, 22.76], [0.3, 1.81, 22.76], [7.92, 0.54, 24.82], [4.42, 2.98, 24.82], [1.76, 2.96, 24.86], [2.35, 0.52, 24.86], [5.87, 4.15, 26.88], [6.47, 1.71, 26.88], [0.29, 4.14, 26.91], [3.82, 1.69, 26.91], [0.29, 9.02, 2.03], [3.82, 6.58, 2.02], [5.88, 9.04, 2.06], [6.47, 6.59, 2.06], [1.76, 7.85, 4.08], [2.35, 5.4, 4.07], [4.43, 7.86, 4.09], [7.93, 5.42, 4.12], [0.34, 6.69, 6.14], [3.79, 9.1, 6.13], [6.51, 9.15, 6.19], [5.87, 6.72, 6.17], [2.64, 7.78, 8.28], [1.65, 5.63, 8.23], [7.94, 7.92, 8.29], [4.38, 5.5, 8.27], [1.1, 9.42, 8.72], [3.83, 6.78, 10.4], [6.46, 6.81, 10.42], [5.89, 9.24, 10.39], [2.33, 5.63, 12.43], [1.75, 8.07, 12.46], [7.89, 5.69, 12.61], [4.39, 8.1, 12.48], [5.75, 7.13, 14.51], [0.38, 6.92, 14.52], [3.7, 9.37, 14.52], [6.55, 9.56, 14.51], [7.91, 5.65, 16.57], [4.38, 8.09, 16.55], [2.33, 5.65, 16.58], [1.74, 8.09, 16.58], [6.45, 6.83, 18.6], [5.86, 9.27, 18.6], [3.79, 6.8, 18.63], [0.3, 9.24, 18.64], [7.9, 7.98, 20.7], [4.42, 5.54, 20.7], [1.74, 5.52, 20.7], [2.35, 7.96, 20.7], [5.86, 6.71, 22.75], [6.47, 9.15, 22.75], [3.79, 9.14, 22.76], [0.3, 6.69, 22.76], [7.92, 5.43, 24.82], [4.42, 7.87, 24.82], [1.76, 7.84, 24.86], [2.35, 5.4, 24.86], [5.87, 9.03, 26.88], [6.47, 6.59, 26.88], [0.29, 9.02, 26.91], [3.82, 6.58, 26.91], [0.05, -0.51, 10.69]]}, "notes_on_the_results": {"doubts": ["For the Si interstitial, at the boundary: its highest hop along [-101] moves 4 atoms at once, by 7.7 Å in all, in a cell only 9.6 Å wide, so its barrier may depend on that width."]}, "run_times": ["search for forms and paths on the learned potential PET-MAD (169 atoms): 4,610 s on 16 vCPUs (AMD EPYC).", "r²SCAN relaxations of forms, paths and saddles in the DFT code, 26 runs (97 to 169 atoms): 113 to 2,261 s each on 8 vCPUs (AMD EPYC, Intel Xeon).", "search for forms and paths on the learned potential PET-MAD, 11 runs (97 to 169 atoms): 2 to 1,745 s each on 8 vCPUs (AMD EPYC, Intel Xeon).", "r²SCAN single point, with a search for lower electronic states, in the DFT code, 10 runs (168 to 169 atoms): 27 to 38 s each on one H200.", "PBEsol stresses of the perfect crystal, for its lattice, in the DFT code (6 atoms): 76 s on 16 vCPUs (AMD EPYC).", "PBEsol single point, with a search for lower electronic states, in the DFT code, 7 runs (168 to 169 atoms): 18 to 28 s each on one H200.", "RPBE stresses of the perfect crystal, for its lattice, in the DFT code (6 atoms): 59 s on 16 vCPUs (AMD EPYC).", "RPBE single point, with a search for lower electronic states, in the DFT code, 7 runs (168 to 169 atoms): 17 to 26 s each on one H200.", "r²SCAN single point, with a search for lower electronic states, in the DFT code, 5 runs (96 to 97 atoms): 278 to 361 s each on 8 vCPUs (AMD EPYC, Intel Xeon).", "PBEsol single point, with a search for lower electronic states, in the DFT code, 3 runs (96 to 97 atoms): 115 to 163 s each on 8 vCPUs (AMD EPYC).", "RPBE single point, with a search for lower electronic states, in the DFT code, 3 runs (96 to 97 atoms): 99 to 138 s each on 8 vCPUs (AMD EPYC)."]}